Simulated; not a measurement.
{"reaction": "RuCl4 + SiH2Cl2 → Ru(SiH2Cl)Cl5", "what": "Oxidative addition in the gas: the metal inserts into the Si–Cl bond of SiH2Cl2.", "about": "One reaction of two uncharged molecules in the gas. The first is a precursor for atomic layer or chemical vapour deposition, a fragment of one or the product of its earlier exchanges, and the other a co-reactant, etchant, by-product or radical that it may meet. Such reactions run where doses overlap, and are only analogues of those on a surface. The reaction was listed by rule, so the same pair may react faster in another way, and its molecules may never have been made. Each is taken as a monomer, though some, such as BH3 and many of Al's, dimerise. Formulas show which atoms are joined, and no multiple bonds.", "method": {"program": "PySCF 2.15.1, in Gaussian basis sets with density fitting. Elements beyond Kr have scalar-relativistic core potentials, and lighter ones no relativity.", "search": "The learned potential OrbMol-v2 searched each molecule's shapes, conformers and spins. It sought the path from random guesses with the bonds half made, and by drawing the free molecules together, and followed each saddle down on both sides. Isomers of one complex are taken to interconvert freely.", "structures": "The lowest few forms of each molecule and the lowest path's saddles were relaxed in ωB97X-D3(BJ), in def2-TZVP with def2-SVP on C and H. So were that path's intermediates, and the reactants' complex and the deepest one where the potential binds them by over 34 kJ/mol, in one whole spin. That functional also gave the harmonic vibrations (by finite differences), the dipoles, the Mayer bond orders and the Hirshfeld charges, whose free atoms are spherical, spin-restricted Hartree–Fock ones.", "energies": "Single points on those structures in def2-TZVPD, with no counterpoise correction. ωB97M-V is the main method, and each molecule has the spin that is lowest in it. Open shells are unrestricted, and so is a singlet saddle, pair's complex or molecule with a partly filled d shell, where ωB97X-D3(BJ) finds that lower. Those states were tested for stability only in that functional, from which the others start. The d⁰ molecules of Cr, Ru and Os were tested too, unless a doubt says otherwise, but are taken as open shells only where all four functionals prefer that by 8 kJ/mol or more, since exact exchange favours it. Other singlet molecules are restricted and untested. r²SCAN has no exact exchange, and usually puts barriers too low. Spin–orbit coupling is left out, but for the levels of free O, OH and halogen atoms, which are from separate first-order PBE0 runs in our DFT code.", "thermal_terms": "Ideal gases at 1 bar, of rigid rotors with unscaled harmonic vibrations, each in one conformer. The entropy of modes under about 100 cm⁻¹ is damped by Grimme's formula. All the methods share these terms."}, "known_errors": ["Against measurements on small molecules, ωB97M-V missed three of our five marks. Its reaction enthalpies are off by 7 kJ/mol on average (8%) in 27 cases with no transition metal, which passed, and by 20 (24%) in 14 with one, which missed. Its 16 rates of abstraction are off threefold on average, which passed. Its 12 other rates are off twentyfold, and their changes between like cases by 106%, which missed. The worst are its only two of transition metals: Ti(NMe2)4 with NH3 is ten million times too slow, for no known reason, and Fe(CO)4 with H2, which changes spin, 20,000 times too fast. Its 20 activation energies are off by 7 kJ/mol (42%), which missed. In that order CCSD(T), which lacks that Ti case, is off by 6%, 16%, elevenfold, eightfold and 21%. Four more cases have no calculated rate. Nearly all the rates are of silanes and germanes, and none is of Mo, W, Ru, Rh or Ir, nor of an exchange between centres, a silylation, an addition to an oxo or a transfer of O.", "In 47 random cases with a rate, most of them small, a separate search from other random starts gave one over ten times higher in 1 (2%), by 300,000 times, and over ten times lower in 2.", "DFT refines only the potential's lowest saddle for a stage, unless that fails. "], "caution": "Some of these results are doubtful; see the notes after them.", "molecules": {"RuCl4": {"spin": "singlet", "other_spins_over_it_kJ_mol": {"quintet": {"ωB97M-V": 25.2, "PW6B95-D3(BJ)": 20.9, "PBE0-D3(BJ)": 6.1, "r²SCAN-D4": -11.8}, "triplet": {"ωB97M-V": 33.0, "PW6B95-D3(BJ)": 28.4, "PBE0-D3(BJ)": 22.0, "r²SCAN-D4": 18.0}}, "charges_e": ["Ru +0.51"], "dipole_D": 0.01, "symmetry_number": 12}, "SiH2Cl2": {"spin": "singlet", "reacting_bonds": ["Si–Cl 2.04 Å, order 1.18"], "charges_e": ["Si +0.35"], "dipole_D": 1.23, "symmetry_number": 2}, "Ru(SiH2Cl)Cl5": {"spin": "singlet", "reacting_bonds": ["Ru–Si 2.46 Å, order 0.75", "Ru–Cl 2.30 Å, order 0.88"], "charges_e": ["Ru +0.44"], "dipole_D": 2.64, "symmetry_number": 1}}, "the_parted_bond_in_the_product": "Si–Cl 3.50 Å, order 0.00", "of_which_zero_point_kJ_mol": 4.9, "reaction_entropy_at_298_K_J_mol_K": -159.4, "paths": [{"whole_spin": "singlet", "tries": 240, "path": "None was found, which doesn't show that the reaction is slow."}], "doubts": ["Some of these results are doubtful; see the notes after them."], "notes_on_the_results": {"caution": ["No triplet minimum was found for Ru(SiH2Cl)Cl5. In ωB97X-D3(BJ) every such start rearranged, the best to a form at least 275 kJ/mol lower, in which a new Cl–Si bond has formed. So the values below are for a high-lying singlet, and not for what the pair would really form."], "doubts": ["RuCl4 is lower as a quintet in r²SCAN-D4 (12 kJ/mol), but every method's values are for the singlet.", "Ru(SiH2Cl)Cl5 mixes spins (⟨S²⟩ is 2.02 in ωB97M-V, for 0), so one determinant describes it poorly, and nothing was projected out.", "In ωB97X-D3(BJ) Ru(SiH2Cl)Cl5 has a triplet form at least 275 kJ/mol lower, in which a new Cl–Si bond has formed, so it may not last."]}, "run_times": ["search over shapes, conformers and spins, with the learned potential OrbMol-v2, 3 runs (5 to 10 atoms): 13 to 46 s each on 4 vCPUs (AMD EPYC, Intel Xeon).", "ωB97X-D3(BJ) relaxations and vibrations, and single points in four functionals, in PySCF, 2 runs (5 to 10 atoms): 3,400 to 18,644 s each on 16 vCPUs (AMD EPYC).", "ωB97X-D3(BJ) relaxations and vibrations, and single points in four functionals, in PySCF (5 atoms): 66 s on 4 vCPUs (AMD EPYC).", "search for a reaction's path, with the learned potential OrbMol-v2, 2 runs (10 atoms): 215 to 386 s each on 16 vCPUs (AMD EPYC).", "ωB97X-V relaxations and vibrations, and single points in four functionals, in PySCF (10 atoms): 2,970 s on 32 vCPUs (AMD EPYC)."]}